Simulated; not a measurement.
{"formula": "TiMn5Rh6", "space_group": "Cmmm", "property": "plasma frequency and Fermi velocity", "method": {"name": "r²SCAN", "program": "The DFT code and BoltzTraP2 26.3.1", "known_error": "In our tests on 28 metals, its plasma frequencies missed the measured ones by 13% in the median and were mostly too high, most of all in the magnets Fe and FeSn, at 1.7 and 2.6 times the measured."}, "notes": ["BoltzTraP2 interpolated the bands from 3702 irreducible k-points. The sums over the Fermi surface are at 300 K, without spin–orbit coupling. The plasma frequency is Drude's, unscreened. All electrons are taken to have one mean free path λ, which isn't calculated. Correlations that make electrons heavier are left out.", "These are the figures of the magnetic order that is given, and can change much with that order.", "The remaining notes are on the crystal's structure and ground state.", "r²SCAN can give a metal moments that are too large, or that the real one lacks, and can choose the wrong order.", "r²SCAN's large moments on Mn made several metals' volumes over 5% too large in our tests."], "structure": {"cell": {"a": 4.293, "b": 12.898, "c": 6.09}, "sites": [["Ti", "2a", 0, 0, 0], ["Mn", "2d", 0, 0, 0.5], ["Mn", "4i", 0, 0.3308, 0], ["Mn", "4j", 0, 0.3341, 0.5], ["Rh", "4l", 0, 0.5, 0.2448], ["Rh", "8n", 0, 0.1653, 0.2482]], "relaxed_in": "r²SCAN", "starting_structure": "a guess, made by putting other elements into another crystal's structure, and relaxing or resizing it with learned potentials"}, "values": {"plasma_frequency_eV": 3.99, "rms_fermi_velocity_1e5_m_per_s": 3.94, "resistivity_times_mean_free_path_1e-16_ohm_m2": 14.5, "lowest_plasma_frequency_eV": 3.96, "highest_plasma_frequency_eV": 4.04, "resistivity_times_mean_free_path_along_best_axis_1e-16_ohm_m2": 14.2, "resistivity_times_mean_free_path_along_worst_axis_1e-16_ohm_m2": 14.8, "spin_polarisation_of_current_percent": -9}, "ground_state": {"method": "r²SCAN", "program": "dft", "energy_above_hull_meV_per_atom": 0, "magnetic_order": "ferromagnetic"}, "notes_on_the_results": {"notes": ["The plasma frequency is 4.04 eV along c, 3.98 along a and 3.96 along b, with a root mean square of 3.99.", "The resistivity times λ is 14.2 × 10⁻¹⁶ Ω m² along a, 14.5 along c and 14.8 along b, with a harmonic mean of 14.5.", "The mean plasma frequency is 2.69 eV for the majority spin and 2.95 eV for the minority spin, which add in squares. In these sums the two spins have 0.44 and 0.11 states per eV and atom, with root-mean-square velocities of 2.98 and 6.41 × 10⁵ m/s. With one relaxation time, the current's spin polarisation is 9%, in favour of the minority spin."]}, "run_times": {"this_property": ["r²SCAN single point with band energies, 23 runs (12 atoms, 540 k-points, spin-polarised): from 23 s (bands at 88 k-points) to 49 s (bands at 320 k-points) on 16 vCPUs (AMD EPYC), summing to 14 min.", "BoltzTraP2, band interpolation and Boltzmann transport, 4 runs (12 atoms): from 10 s (15 bands, 216 irreducible k-points) to 22 s (16 bands, 1,368 irreducible k-points) on 4 vCPUs (AMD EPYC), summing to 54 s.", "BoltzTraP2, band interpolation and Boltzmann transport (12 atoms, 16 bands, 3,702 irreducible k-points): 67 s on 32 vCPUs (Intel Xeon).", "Together these used 4.3 vCPU-hours."]}}